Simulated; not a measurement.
{"material": "Fm-3m Au(111) on Pnma MgB₄(100)", "family": "metals on semiconductors and insulators", "design": {"substrate": "MgB4", "film": "Au", "fit": 1}, "method": "One abrupt interface between two stoichiometric slabs in vacuum, at 0 K, with the film strained to the substrate. Indices are on the axes of each space group's standard setting. Each crystal was relaxed beforehand in r²SCAN+rVV10 in VASP. The learned potential PET-MAD ranked its faces and endings, and with D3 chose the arrangement, and but for magnetic metals and some other magnets set the film's thinning and inner displacements and each slab's far face, which DFT holds as they are. r²SCAN+rVV10 in our DFT code (PAW, 480 eV, dipole correction) relaxed up to 6 Å on each side of the interface, and the same atoms of each slab alone, for up to three pairs of endings. The values are those of the pair with the highest work of separation less the cost of its two cuts, which is the potential's less what the bare slabs gain in DFT. Band edges are those of the unstrained bulk crystals in HSE06, plus any spin–orbit shift from r²SCAN in VASP, lined up by the atoms' potentials in each slab's middle, and followed to the interface along any field there.", "check_against_measurements": {"summary": "The barriers were compared with published measurements on 249 pairs, whatever face was measured and with a pair's two barriers related by its measured gap, and were 0.45 eV off for electrons and 0.53 for holes (root mean square), with the largest misses on wide gaps. Their differences between two substrates under one metal beat predicting none, though for electrons only narrowly without the gaps of over 5 eV, but those between two metals on one substrate didn't: they were 0.44 eV off against 0.38, though 70% of those measured at 0.2 eV or more had the right sign. The works were compared with those of 62 pairs, mostly from liquid drops on ceramics or glass and then raised by 28% (the median by which the solid metals' calculated surface energies exceed their liquids' measured surface tensions), and were 0.76 J/m² too high on average, most of all on nitrides, SiC and diamond, and their differences were worse than predicting none (1.04 against 0.54 J/m²). The dipole is unchecked. Where two metals' barriers were calculated to differ by 0.65 eV or more, the measured difference was typically a third of that, so a ranking of metals is the calculation's, and may not hold in real contacts. The 25 electron barriers that were calculated at 0.6 eV or less, with 1.5 eV or more for holes, were 0.5 eV too low on average. About a fifth of the library was added after this comparison: most of its magnets, ordered alloys and semimetals, every crystal of over 24 atoms, and those with Pr, Nd or a noble gas. Eleven electron barriers with those metals, seven of them Cr's, were then 0.77 eV off, or 0.43 without Cr on BN, which was 2.2 eV too low. Three more were stopped unfinished.", "properties": {"electron barrier": {"bar": "missed, with an error in a change of substrate of 0.63 eV, against a bar of 0.40 and 1.31 for predicting no change", "least_change_taken_as_resolved": "0.65 eV"}, "hole barrier": {"bar": "missed, with an error in a change of substrate of 0.80 eV, against a bar of 0.40 and 1.71 for predicting no change", "least_change_taken_as_resolved": "0.8 eV"}}, "failed": {"a barrier's change between two metals on one substrate": "an error of 0.44 eV, against a bar of 0.40 and 0.38 for predicting no change", "work of separation": "an error in a change of 1.04 J/m², against a bar of 0.45 and 0.54 for predicting no change"}}, "warnings": ["Nothing tests how far the two crystals would react in time, or whether this interface could be grown. Other faces, endings or oxygen contents can give very different values."], "caution": "Some of these results are doubtful; see the notes after them.", "substrate": {"formula": "MgB4", "space_group": "Pnma", "lattice_lengths_A": [5.467, 4.377, 7.393], "face": "(100)", "cells_in_the_ending": 1, "outer_planes_before_relaxing": "MgB, B₂ at 0.5 Å, B at 1.0 Å, B at 1.3 Å", "on_the_relaxed_bare_face": "each element's outermost atom lies at a depth of 0.0 Å for B and 0.1 Å for Mg", "hse06_gap_eV": 0.67, "r2scan_rvv10_gap_without_spin_orbit_coupling_eV": 0.44, "spin_orbit_coupling_included": false, "bare_ionisation_energy_eV": 3.4, "bare_electron_affinity_eV": 2.72}, "film": {"formula": "Au", "space_group": "Fm-3m", "lattice_lengths_A": [4.112, 4.112, 4.112], "face": "(111)", "cells_in_the_ending": 1, "outer_planes_before_relaxing": "Au, Au at 2.4 Å", "note": "The lattice lengths are the unstrained crystal's, and the bare levels the strained film's.", "bare_work_function_eV": 5.2}, "fit": "9 cells of Au(111) on 2 of MgB₄(100), with [1-10] along [011], in 64.7 Å² and 205 atoms; the film is strained by +0.4% and −2.1% in the plane and +1.2% along its normal", "values": {"electron_barrier_eV": 1.28, "hole_barrier_eV": -0.61, "work_of_separation_J_per_m2": 1.63, "shortest_distance_across_A": 2.31, "interface_dipole_eV": 1.19}, "standard_errors": {"electron_barrier_eV": 0.61, "hole_barrier_eV": 0.61, "interface_dipole_eV": 0.61}, "definitions": {"electron_barrier_eV": "The substrate's conduction edge less the Fermi level.", "hole_barrier_eV": "The Fermi level less the substrate's valence edge.", "work_of_separation_J_per_m2": "The energy to part the interface into two relaxed slabs, with the film still strained.", "shortest_distance_across_A": "The shortest distance between an atom of the substrate and one of the film.", "interface_dipole_eV": "How far joining raises the film's levels against the substrate's, from where a common vacuum level puts them.", "standard_errors": "Rough allowances for tied endings, a field in a slab, charge in r²SCAN's bands or a semimetal's gap on the k-mesh. They aren't statistical, and leave out the method's own error."}, "search": ["the learned potential PET-MAD, with D3's dispersion, relaxed 32 placings, and has a work of separation of 1.52 J/m² for this one", "MgB₄ ends, before relaxing and in one cell of its face, in MgB, B₂ at 0.5 Å, B at 1.0 Å, B at 1.3 Å"], "other_endings": [], "bonding": "shortest distance across 2.31 Å (Au–B, the film's atom first); contacts within 1.17 times their covalent radii and 0.7 Å of both atoms' shortest: Au–B 17.0 per nm² at 2.31–2.53 Å, Au–Mg 18.5 per nm² at 2.66–3.20 Å", "structure": {"cell_A": [[4.377, 7.393, 0.0], [-4.377, 7.393, 0.0], [0.0, 0.0, 46.08]], "symbols": "Mg B B B B B B B B Mg Mg B B B B B B B B Mg Mg B B B B B B B B Mg Mg B B B B B B B B Mg Mg B B B B B B B B Mg Mg B B B B B B B B Mg Mg B B B B B B B B Mg Mg B B B B B B B B Mg Mg B B B B B B B B Mg Mg B B B B B B B B Mg Mg B B B B B B B B Mg Mg B B B B B B B B Mg Mg B B B B B B B B Mg Mg B B B B B B B B Mg Mg B B B B B B B B Mg Mg B B B B B B B B Mg Au Au Au Au Au Au Au Au Au Au Au Au Au Au Au Au Au Au Au Au Au Au Au Au Au Au Au Au Au Au Au Au Au Au Au Au Au Au Au Au Au Au Au Au Au", "substrate_atoms": 160, "positions_from_the_learned_potential_A": [[1.1, 6.39, 6.81], [1.09, 2.84, 6.82], [0.28, 4.25, 6.85], [1.9, 4.25, 6.84], [-3.28, 8.63, 7.3], [-1.1, 12.44, 7.28], [-0.26, 7.94, 8.07], [-1.93, 7.94, 8.06], [3.28, 6.38, 8.35], [-1.1, 10.11, 8.03], [1.1, 4.65, 9.11], [-3.28, 8.48, 9.13], [0.25, 6.91, 9.44], [1.93, 6.91, 9.44], [1.09, 2.53, 10.0], [3.28, 6.22, 10.21], [-0.26, 10.62, 10.72], [-1.93, 10.62, 10.72], [-1.09, 12.18, 11.18], [-1.09, 8.42, 11.22], [1.09, 6.37, 11.71], [1.09, 2.6, 11.75], [0.25, 4.16, 12.2], [1.93, 4.16, 12.2], [-3.28, 8.52, 12.67], [-1.09, 12.22, 12.99], [-0.25, 7.86, 13.47], [-1.93, 7.86, 13.47], [3.28, 6.3, 13.91], [-1.09, 10.06, 13.96], [1.09, 4.72, 14.44], [-3.28, 8.49, 14.49], [0.25, 6.93, 14.93], [1.93, 6.93, 14.93], [1.09, 2.57, 15.41], [3.28, 6.27, 15.73], [-0.25, 10.63, 16.2], [-1.93, 10.63, 16.2], [-1.09, 12.18, 16.65], [-1.09, 8.42, 16.69], [1.09, 6.37, 17.18], [1.09, 2.6, 17.22], [0.25, 4.16, 17.66], [1.93, 4.16, 17.66], [-3.28, 8.52, 18.14], [-1.09, 12.22, 18.46], [-0.25, 7.86, 18.94], [-1.93, 7.86, 18.94], [3.28, 6.3, 19.38], [-1.09, 10.06, 19.42], [1.09, 4.72, 19.91], [-3.28, 8.49, 19.95], [0.25, 6.93, 20.4], [1.93, 6.93, 20.4], [1.09, 2.57, 20.87], [3.28, 6.27, 21.19], [-0.25, 10.63, 21.67], [-1.93, 10.63, 21.67], [-1.09, 12.18, 22.12], [-1.09, 8.42, 22.16], [1.1, 6.35, 22.81], [1.09, 2.64, 22.73], [0.25, 4.18, 23.15], [1.94, 4.18, 23.15], [-3.28, 8.6, 23.68], [-1.07, 12.25, 23.89], [-0.26, 7.88, 24.42], [-1.94, 7.91, 24.45], [3.33, 6.32, 24.74], [-1.3, 10.18, 24.94], [1.09, 5.21, 27.29], [-3.28, 8.52, 25.55], [0.26, 6.78, 25.75], [1.93, 6.78, 25.75], [1.09, 2.53, 26.7], [3.3, 6.15, 26.54], [-0.19, 10.56, 27.16], [-1.85, 10.6, 27.32], [-0.94, 12.1, 27.44], [-0.88, 8.29, 27.42], [-3.28, 6.39, 6.81], [1.09, 10.24, 6.82], [0.28, 11.64, 6.85], [-2.47, 4.25, 6.84], [1.09, 8.63, 7.3], [-1.1, 5.04, 7.28], [-0.26, 0.55, 8.07], [2.45, 7.94, 8.06], [-1.1, 6.38, 8.35], [-1.1, 2.72, 8.03], [1.1, 12.04, 9.11], [1.09, 8.48, 9.13], [0.25, 14.3, 9.44], [-2.44, 6.91, 9.44], [1.09, 9.92, 10.0], [-1.1, 6.22, 10.21], [-0.26, 3.22, 10.72], [2.45, 10.62, 10.72], [-1.09, 4.79, 11.18], [3.28, 8.42, 11.22], [-3.28, 6.37, 11.71], [1.09, 10.0, 11.75], [0.25, 11.55, 12.2], [-2.44, 4.16, 12.2], [1.09, 8.52, 12.67], [-1.09, 4.82, 12.99], [-0.25, 0.46, 13.47], [2.44, 7.86, 13.47], [-1.09, 6.3, 13.91], [-1.09, 2.67, 13.96], [1.09, 12.12, 14.44], [1.09, 8.49, 14.49], [0.25, 14.32, 14.93], [-2.44, 6.93, 14.93], [1.09, 9.96, 15.41], [-1.09, 6.27, 15.73], [-0.25, 3.23, 16.2], [2.44, 10.63, 16.2], [-1.09, 4.79, 16.65], [3.28, 8.42, 16.69], [-3.28, 6.37, 17.18], [1.09, 10.0, 17.22], [0.25, 11.55, 17.66], [-2.44, 4.16, 17.66], [1.09, 8.52, 18.14], [-1.09, 4.82, 18.46], [-0.25, 0.46, 18.94], [2.44, 7.86, 18.94], [-1.09, 6.3, 19.38], [-1.09, 2.67, 19.42], [1.09, 12.12, 19.91], [1.09, 8.49, 19.95], [0.25, 14.32, 20.4], [-2.44, 6.93, 20.4], [1.09, 9.96, 20.87], [-1.09, 6.27, 21.19], [-0.25, 3.23, 21.67], [2.44, 10.63, 21.67], [-1.09, 4.79, 22.12], [3.28, 8.42, 22.16], [-3.28, 6.38, 22.75], [1.09, 10.01, 22.7], [0.26, 11.55, 23.14], [-2.45, 4.15, 23.14], [1.09, 8.57, 23.65], [-1.12, 4.85, 23.89], [-0.25, 0.52, 24.45], [2.44, 7.88, 24.42], [-1.14, 6.32, 24.74], [-0.89, 2.78, 24.94], [1.09, 12.11, 25.63], [1.09, 8.38, 25.49], [0.25, 14.33, 25.87], [-2.44, 6.93, 25.87], [1.09, 9.78, 26.44], [-1.11, 6.15, 26.54], [-0.34, 3.21, 27.33], [2.37, 10.55, 27.17], [-1.25, 4.7, 27.44], [3.06, 8.28, 27.42], [-0.34, 12.81, 39.27], [2.57, 4.6, 36.8], [-0.35, 11.18, 34.4], [-0.33, 12.81, 31.99], [2.62, 4.67, 29.57], [-3.26, 7.88, 39.27], [4.03, 7.06, 36.8], [-3.27, 6.25, 34.4], [-3.27, 7.93, 31.98], [4.08, 7.04, 29.64], [-1.8, 10.35, 39.27], [1.11, 2.13, 36.8], [-1.81, 8.71, 34.4], [-1.85, 10.37, 31.96], [1.11, 2.03, 28.98], [1.12, 10.35, 39.27], [-0.35, 9.52, 36.8], [1.11, 8.71, 34.4], [1.11, 10.39, 32.0], [-0.34, 9.59, 29.69], [-1.8, 5.42, 39.27], [1.11, 11.99, 36.8], [-1.81, 3.78, 34.4], [-1.82, 5.41, 31.99], [1.1, 12.02, 28.65], [-0.34, 7.88, 39.27], [-1.8, 7.06, 36.8], [-0.35, 6.25, 34.4], [-0.35, 7.9, 32.01], [-1.87, 7.04, 29.64], [2.57, 7.88, 39.27], [1.11, 7.06, 36.8], [2.57, 6.25, 34.4], [2.57, 7.9, 32.01], [1.1, 7.16, 29.47], [-0.34, 2.95, 39.27], [2.57, 9.52, 36.8], [-0.35, 1.32, 34.4], [-0.31, 2.98, 31.96], [2.55, 9.59, 29.69], [1.12, 5.42, 39.27], [-0.35, 4.6, 36.8], [1.11, 3.78, 34.4], [1.11, 5.44, 31.93], [-0.41, 4.67, 29.56]], "relaxed_positions_A": [[1.1, 6.39, 6.81], [1.09, 2.84, 6.82], [0.28, 4.25, 6.85], [1.9, 4.25, 6.84], [-3.28, 8.63, 7.3], [-1.1, 12.44, 7.28], [-0.26, 7.94, 8.07], [-1.93, 7.94, 8.06], [3.28, 6.38, 8.35], [-1.1, 10.11, 8.03], [1.1, 4.65, 9.11], [-3.28, 8.48, 9.13], [0.25, 6.91, 9.44], [1.93, 6.91, 9.44], [1.09, 2.53, 10.0], [3.28, 6.22, 10.21], [-0.26, 10.62, 10.72], [-1.93, 10.62, 10.72], [-1.09, 12.18, 11.18], [-1.09, 8.42, 11.22], [1.09, 6.37, 11.71], [1.09, 2.6, 11.75], [0.25, 4.16, 12.2], [1.93, 4.16, 12.2], [-3.28, 8.52, 12.67], [-1.09, 12.22, 12.99], [-0.25, 7.86, 13.47], [-1.93, 7.86, 13.47], [3.28, 6.3, 13.91], [-1.09, 10.06, 13.96], [1.09, 4.72, 14.44], [-3.28, 8.49, 14.49], [0.25, 6.93, 14.93], [1.93, 6.93, 14.93], [1.09, 2.57, 15.41], [3.28, 6.27, 15.73], [-0.25, 10.63, 16.2], [-1.93, 10.63, 16.2], [-1.09, 12.18, 16.65], [-1.09, 8.42, 16.69], [1.09, 6.37, 17.18], [1.09, 2.6, 17.22], [0.25, 4.16, 17.66], [1.93, 4.16, 17.66], [-3.28, 8.52, 18.14], [-1.09, 12.22, 18.46], [-0.25, 7.86, 18.94], [-1.93, 7.86, 18.94], [3.28, 6.3, 19.38], [-1.09, 10.06, 19.42], [1.09, 4.72, 19.91], [-3.28, 8.49, 19.95], [0.25, 6.93, 20.4], [1.93, 6.93, 20.4], [1.09, 2.57, 20.87], [3.28, 6.27, 21.19], [-0.25, 10.63, 21.67], [-1.93, 10.63, 21.67], [-1.09, 12.18, 22.12], [-1.09, 8.42, 22.16], [1.09, 6.34, 22.87], [1.09, 2.64, 22.71], [0.25, 4.18, 23.12], [1.94, 4.18, 23.12], [-3.28, 8.6, 23.66], [-1.07, 12.24, 23.89], [-0.26, 7.89, 24.42], [-1.94, 7.91, 24.44], [3.32, 6.32, 24.73], [-1.39, 10.19, 24.92], [1.1, 5.17, 27.19], [-3.28, 8.49, 25.53], [0.26, 6.8, 25.74], [1.93, 6.8, 25.74], [1.09, 2.51, 26.7], [3.3, 6.15, 26.53], [-0.18, 10.55, 27.14], [-1.85, 10.56, 27.4], [-0.93, 12.06, 27.38], [-0.92, 8.29, 27.34], [-3.28, 6.39, 6.81], [1.09, 10.24, 6.82], [0.28, 11.64, 6.85], [-2.47, 4.25, 6.84], [1.09, 8.63, 7.3], [-1.1, 5.04, 7.28], [-0.26, 0.55, 8.07], [2.45, 7.94, 8.06], [-1.1, 6.38, 8.35], [-1.1, 2.72, 8.03], [1.1, 12.04, 9.11], [1.09, 8.48, 9.13], [0.25, 14.3, 9.44], [-2.44, 6.91, 9.44], [1.09, 9.92, 10.0], [-1.1, 6.22, 10.21], [-0.26, 3.22, 10.72], [2.45, 10.62, 10.72], [-1.09, 4.79, 11.18], [3.28, 8.42, 11.22], [-3.28, 6.37, 11.71], [1.09, 10.0, 11.75], [0.25, 11.55, 12.2], [-2.44, 4.16, 12.2], [1.09, 8.52, 12.67], [-1.09, 4.82, 12.99], [-0.25, 0.46, 13.47], [2.44, 7.86, 13.47], [-1.09, 6.3, 13.91], [-1.09, 2.67, 13.96], [1.09, 12.12, 14.44], [1.09, 8.49, 14.49], [0.25, 14.32, 14.93], [-2.44, 6.93, 14.93], [1.09, 9.96, 15.41], [-1.09, 6.27, 15.73], [-0.25, 3.23, 16.2], [2.44, 10.63, 16.2], [-1.09, 4.79, 16.65], [3.28, 8.42, 16.69], [-3.28, 6.37, 17.18], [1.09, 10.0, 17.22], [0.25, 11.55, 17.66], [-2.44, 4.16, 17.66], [1.09, 8.52, 18.14], [-1.09, 4.82, 18.46], [-0.25, 0.46, 18.94], [2.44, 7.86, 18.94], [-1.09, 6.3, 19.38], [-1.09, 2.67, 19.42], [1.09, 12.12, 19.91], [1.09, 8.49, 19.95], [0.25, 14.32, 20.4], [-2.44, 6.93, 20.4], [1.09, 9.96, 20.87], [-1.09, 6.27, 21.19], [-0.25, 3.23, 21.67], [2.44, 10.63, 21.67], [-1.09, 4.79, 22.12], [3.28, 8.42, 22.16], [-3.28, 6.37, 22.77], [1.09, 10.01, 22.69], [0.26, 11.56, 23.11], [-2.45, 4.17, 23.11], [1.09, 8.58, 23.64], [-1.12, 4.84, 23.89], [-0.25, 0.51, 24.44], [2.45, 7.89, 24.42], [-1.13, 6.32, 24.73], [-0.8, 2.8, 24.93], [1.09, 12.08, 25.6], [1.1, 8.39, 25.46], [0.26, 14.29, 25.81], [-2.45, 6.9, 25.81], [1.1, 9.77, 26.43], [-1.11, 6.15, 26.53], [-0.33, 3.17, 27.4], [2.37, 10.55, 27.14], [-1.26, 4.67, 27.38], [3.11, 8.29, 27.34], [-0.35, 12.83, 39.14], [2.56, 4.61, 36.67], [-0.36, 11.19, 34.27], [-0.34, 12.76, 31.89], [2.58, 4.56, 29.51], [-3.27, 7.9, 39.14], [4.02, 7.08, 36.67], [-3.27, 6.27, 34.27], [-3.27, 7.89, 31.87], [4.05, 6.96, 29.56], [-1.81, 10.36, 39.14], [1.11, 2.15, 36.67], [-1.81, 8.73, 34.27], [-1.85, 10.34, 31.88], [1.1, 1.93, 29.0], [1.11, 10.36, 39.14], [-0.35, 9.54, 36.67], [1.1, 8.73, 34.27], [1.1, 10.37, 31.92], [-0.33, 9.5, 29.64], [-1.81, 5.44, 39.14], [1.11, 12.01, 36.67], [-1.81, 3.8, 34.27], [-1.83, 5.37, 31.89], [1.1, 12.0, 28.69], [-0.35, 7.9, 39.14], [-1.81, 7.08, 36.67], [-0.36, 6.27, 34.27], [-0.37, 7.87, 31.94], [-1.85, 6.96, 29.56], [2.57, 7.9, 39.14], [1.11, 7.08, 36.67], [2.56, 6.27, 34.27], [2.57, 7.87, 31.94], [1.1, 7.05, 29.49], [-0.35, 2.97, 39.14], [2.56, 9.54, 36.67], [-0.36, 1.34, 34.27], [-0.32, 2.94, 31.88], [2.53, 9.5, 29.64], [1.11, 5.44, 39.14], [-0.35, 4.61, 36.67], [1.1, 3.8, 34.27], [1.1, 5.4, 31.89], [-0.38, 4.56, 29.51]], "largest_force_eV_per_A": 0.025}, "notes_on_the_results": {"known_limit": "Against measurements of liquid metals on crystals with a gap, this method's works of separation did worse than predicting no change. They are those of ideal, clean faces, and can be many times the measured ones, above all on diamond, SiC and nitrides. ", "warnings": ["Alone, the slab of MgB₄ has states deep in its gap, as a face that isn't fully reconstructed does. Its bare levels, the dipole and the work may therefore be far from a real surface's, and so may the line-up where the crystals hardly bond.", "The Fermi level has reached r²SCAN's own valence band, whose carriers hold it back, so the barriers are less sure. The edges are read just behind the relaxed atoms.", "A negative barrier's size isn't reliable, since the edges were corrected after the charge had settled, and the k-mesh misses the band's extremum. It means that there is little or no barrier, and that the other is about the gap.", "The joined cell has rearranged, moving an atom of Mg in MgB₄ by 1.9 Å, and another search could end elsewhere.", "Alone, the slab of MgB₄ has rearranged, moving an atom of Mg by 1.6 Å, much as in the joined cell. Its bare levels are that slab's, and the work is measured against it."]}, "run_times": ["structure search with the learned potential PET-MAD and D3 (205 atoms): 333 s on 16 vCPUs (Intel Xeon).", "r²SCAN+rVV10 potentials and edges of a bulk crystal in our DFT code (20 atoms): 4 s on 16 vCPUs (AMD EPYC).", "HSE06 band edges of a bulk crystal in our DFT code (20 atoms): 6 s on 16 vCPUs (AMD EPYC).", "r²SCAN+rVV10 relaxation of a slab in our DFT code, 3 runs (45 to 205 atoms): 32 to 426 s each on 16 vCPUs (AMD EPYC).", "r²SCAN+rVV10 single point of a slab in our DFT code, 3 runs (45 to 205 atoms): 32 to 506 s each on 16 vCPUs (AMD EPYC, Intel Xeon)."]}